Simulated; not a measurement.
{"material": "F-43m BP(110) on P-4m2 AlInP₂(112) [zincblende (110)]", "family": "junctions of semiconductors and insulators", "design": {"substrate": "AlInP2", "film": "BP", "fit": 1}, "method": "One abrupt interface between two stoichiometric slabs in vacuum, at 0 K, with the film strained to the substrate. Indices are on the axes of each space group's standard setting. Each crystal was relaxed beforehand in r²SCAN+rVV10 in VASP. The learned potential PET-MAD ranked its faces and endings, and with D3 chose the arrangement, and but for magnetic metals and some other magnets set the film's thinning and inner displacements and each slab's far face, which DFT holds as they are. r²SCAN+rVV10 in our DFT code (PAW, 480 eV, dipole correction) relaxed up to 6 Å on each side of the interface, and the same atoms of each slab alone, for up to three pairs of endings. The values are those of the pair with the highest work of separation less the cost of its two cuts, which is the potential's less what the bare slabs gain in DFT. Band edges are those of the unstrained bulk crystals in HSE06, plus any spin–orbit shift from r²SCAN in VASP, lined up by the atoms' potentials in each slab's middle, and followed to the interface along any field there.", "check_against_measurements": {"summary": "The valence offsets were compared with published measurements on 103 pairs, whatever face was measured, and the conduction offsets on 40, many of them derived from measured gaps. They were 0.91 and 0.93 eV off (root mean square). Half of the valence offsets were within 0.38 eV, but 19 missed by over 1 eV, and the worst by 3.9 eV. Sorted afterwards, those with a face that is said to be made neutral by a partly filled plane, or with a warning of a field, did no better than predicting no change, and those with a gap of over 6 eV were about 1.2 eV off. The work and the dipole are unchecked. About a fifth of the library was added after this comparison: most of its magnets, ordered alloys and semimetals, every crystal of over 24 atoms, and those with Pr, Nd or a noble gas.", "properties": {"valence offset": {"bar": "missed, with a mean error in a change of 0.92 eV, against a bar of 0.35 and 1.76 for predicting no change", "least_change_taken_as_resolved": "0.95 eV"}, "conduction offset": {"bar": "missed, with a mean error in a change of 0.70 eV, against a bar of 0.35 and 1.42 for predicting no change", "least_change_taken_as_resolved": "0.95 eV"}}}, "known_limit": "Our DFT code often warns that a k-mesh, which is shifted off Γ, lacks the crystal's symmetry. For 107 bulk crystals with that warning, the HSE06 gaps were within 0.1 eV of VASP's. Its effect on the slabs is untested.", "warnings": ["AlInP₂ is a small ordered cell, which stands for a crystal whose mixed atoms are usually disordered. Its gap and band edges may differ from a random one's by a few tenths of an eV.", "Nothing tests how far the two crystals would react in time, or whether this interface could be grown. Other faces, endings or oxygen contents can give very different values."], "substrate": {"formula": "AlInP2", "space_group": "P-4m2", "lattice_lengths_A": [4.0, 4.0, 5.688], "face": "(112)", "cells_in_the_ending": 1, "outer_planes_before_relaxing": "AlInP₂, AlInP₂ at 2.1 Å", "on_the_relaxed_bare_face": "each element's outermost atom lies at a depth of 0.0 Å for P, 0.7 Å for In and 0.7 Å for Al", "hse06_gap_eV": 2.19, "r2scan_rvv10_gap_without_spin_orbit_coupling_eV": 1.84, "spin_orbit_coupling_included": true, "bare_ionisation_energy_eV": 5.84, "bare_electron_affinity_eV": 3.65}, "film": {"formula": "BP", "space_group": "F-43m", "lattice_lengths_A": [4.527, 4.527, 4.527], "face": "(110)", "cells_in_the_ending": 1, "outer_planes_before_relaxing": "BP, BP at 1.6 Å", "on_the_relaxed_bare_face": "each element's outermost atom lies at a depth of 0.0 Å for P and 0.5 Å for B", "note": "The lattice lengths are the unstrained crystal's, and the bare levels the strained film's.", "hse06_gap_eV": 1.95, "r2scan_rvv10_gap_without_spin_orbit_coupling_eV": 1.38, "spin_orbit_coupling_included": false, "bare_ionisation_energy_eV": 6.27, "bare_electron_affinity_eV": 4.32}, "fit": "3 cells of BP(110) on 1 of AlInP₂(112), with [1-1-2] along [1-10], in 45.4 Å² and 120 atoms; the film is strained by +2.3% and +2.0% in the plane and −0.5% along its normal", "values": {"valence_offset_eV": 0.42, "conduction_offset_eV": 0.19, "work_of_separation_J_per_m2": 1.68, "shortest_distance_across_A": 1.96, "interface_dipole_eV": 0.85, "alignment": "staggered (type II), with the lower conduction edge in AlInP₂ and the higher valence edge in BP"}, "standard_errors": {}, "definitions": {"valence_offset_eV": "The film's valence edge less the substrate's.", "conduction_offset_eV": "The film's conduction edge less the substrate's.", "work_of_separation_J_per_m2": "The energy to part the interface into two relaxed slabs, with the film still strained.", "shortest_distance_across_A": "The shortest distance between an atom of the substrate and one of the film.", "interface_dipole_eV": "How far joining raises the film's levels against the substrate's, from where a common vacuum level puts them."}, "search": ["the learned potential PET-MAD, with D3's dispersion, relaxed 32 placings, and has a work of separation of 1.66 J/m² for this one", "AlInP₂ ends, before relaxing and in one cell of its face, in AlInP₂, AlInP₂ at 2.1 Å", "BP ends, before relaxing and in one cell of its face, in BP, BP at 1.6 Å", "AlInP₂'s indices are on its ordered cell's axes, and its (112) is the (110) face of its parent zincblende"], "other_endings": [], "bonding": "shortest distance across 1.96 Å (B–P, the film's atom first); contacts within 1.17 times their covalent radii and 0.7 Å of both atoms' shortest: B–P 4.4 per nm² at 1.96–2.18 Å, B–In 2.2 per nm² at 2.29 Å, P–Al 2.2 per nm² at 2.30 Å, P–P 2.2 per nm² at 2.41 Å, P–In 2.2 per nm² at 2.72 Å", "structure": {"cell_A": [[5.656, 0.0, 0.0], [0.0, 8.022, 0.0], [0.0, 0.0, 53.76]], "symbols": "P In Al P P In Al P P In Al P P In Al P P In Al P P In Al P P In Al P P In Al P P In Al P B P B P B P B P B P B P B P B P B P B P B P B P B P B P B P B P B P B P B P B P B P B P B P B P B P B P B P B P B P B P B P B P B P B P B P B P B P B P B P B P B P B P", "substrate_atoms": 36, "positions_from_the_learned_potential_A": [[4.18, 5.84, 7.46], [5.26, 7.99, 8.14], [5.23, 3.91, 8.18], [3.98, 2.04, 7.62], [1.39, 3.85, 9.66], [2.83, 5.94, 9.63], [2.82, 1.95, 9.68], [1.42, 0.02, 9.85], [4.22, 1.86, 11.63], [5.63, 3.96, 11.78], [5.64, 7.96, 11.77], [4.2, 6.05, 11.8], [1.41, 7.88, 13.66], [2.83, 1.95, 13.75], [2.83, 5.96, 13.75], [1.41, 4.05, 13.84], [4.24, 5.88, 15.66], [5.66, 7.98, 15.75], [-0.0, 3.97, 15.75], [4.24, 2.05, 15.84], [1.41, 3.89, 17.67], [2.83, 5.98, 17.76], [2.83, 1.97, 17.76], [1.41, 0.06, 17.85], [4.24, 1.9, 19.64], [0.0, 3.97, 19.73], [5.61, 8.0, 19.74], [4.24, 6.05, 19.93], [1.46, 7.92, 21.55], [2.91, 1.97, 21.78], [2.69, 5.98, 21.78], [1.36, 4.05, 21.86], [3.39, 5.56, 24.08], [0.93, 0.3, 23.96], [5.34, 4.16, 23.58], [4.65, 1.94, 23.65], [1.16, 1.31, 45.85], [5.11, 2.11, 46.3], [4.18, 1.44, 44.63], [2.33, 2.14, 44.62], [1.34, 1.44, 43.02], [5.12, 2.11, 43.02], [4.17, 1.44, 41.43], [2.29, 2.12, 41.43], [1.34, 1.44, 39.84], [5.12, 2.12, 39.84], [4.17, 1.44, 38.25], [2.29, 2.12, 38.25], [1.34, 1.44, 36.65], [5.12, 2.12, 36.65], [4.17, 1.44, 35.06], [2.29, 2.12, 35.06], [1.34, 1.44, 33.47], [5.12, 2.12, 33.47], [4.17, 1.44, 31.88], [2.29, 2.12, 31.88], [1.34, 1.44, 30.29], [5.12, 2.12, 30.27], [4.16, 1.45, 28.67], [2.28, 2.12, 28.69], [1.33, 1.49, 27.1], [5.09, 2.09, 27.03], [4.02, 1.39, 25.42], [2.24, 2.15, 25.46], [3.05, 6.66, 45.85], [1.34, 7.45, 46.3], [0.41, 6.79, 44.63], [4.22, 7.49, 44.62], [3.23, 6.79, 43.02], [1.35, 7.46, 43.02], [0.4, 6.79, 41.43], [4.18, 7.46, 41.43], [3.23, 6.79, 39.84], [1.35, 7.46, 39.84], [0.4, 6.79, 38.25], [4.18, 7.46, 38.25], [3.23, 6.79, 36.65], [1.35, 7.46, 36.65], [0.4, 6.79, 35.06], [4.18, 7.46, 35.06], [3.23, 6.79, 33.47], [1.35, 7.46, 33.47], [0.4, 6.79, 31.88], [4.18, 7.46, 31.88], [3.22, 6.79, 30.29], [1.35, 7.47, 30.3], [0.4, 6.8, 28.71], [4.18, 7.47, 28.7], [3.2, 6.75, 27.16], [1.34, 7.5, 27.14], [0.38, 6.82, 25.62], [4.14, 7.29, 25.54], [4.93, 3.99, 45.85], [3.23, 4.78, 46.3], [2.29, 4.12, 44.63], [0.45, 4.81, 44.62], [5.11, 4.11, 43.02], [3.23, 4.79, 43.02], [2.28, 4.12, 41.43], [0.41, 4.79, 41.43], [5.11, 4.12, 39.84], [3.24, 4.79, 39.84], [2.28, 4.12, 38.25], [0.41, 4.79, 38.25], [5.11, 4.12, 36.65], [3.24, 4.79, 36.65], [2.28, 4.12, 35.06], [0.41, 4.79, 35.06], [5.11, 4.12, 33.47], [3.24, 4.79, 33.47], [2.28, 4.12, 31.88], [0.41, 4.79, 31.88], [5.12, 4.11, 30.29], [3.24, 4.79, 30.29], [2.3, 4.1, 28.71], [0.42, 4.78, 28.7], [5.16, 4.11, 27.08], [3.29, 4.78, 27.14], [2.38, 4.25, 25.5], [0.55, 4.89, 25.57]], "relaxed_positions_A": [[4.18, 5.84, 7.46], [5.26, 7.99, 8.14], [5.23, 3.91, 8.18], [3.98, 2.04, 7.62], [1.39, 3.85, 9.66], [2.83, 5.94, 9.63], [2.82, 1.95, 9.68], [1.42, 0.02, 9.85], [4.22, 1.86, 11.63], [5.63, 3.96, 11.78], [5.64, 7.96, 11.77], [4.2, 6.05, 11.8], [1.41, 7.88, 13.66], [2.83, 1.95, 13.75], [2.83, 5.96, 13.75], [1.41, 4.05, 13.84], [4.24, 5.88, 15.66], [5.66, 7.98, 15.75], [0.0, 3.97, 15.75], [4.24, 2.05, 15.84], [1.41, 3.89, 17.67], [2.83, 5.98, 17.76], [2.83, 1.97, 17.76], [1.41, 0.06, 17.85], [4.23, 1.92, 19.66], [0.01, 3.98, 19.74], [5.61, 8.01, 19.75], [4.24, 6.06, 19.92], [1.48, 7.93, 21.55], [2.91, 1.98, 21.82], [2.7, 5.98, 21.79], [1.35, 4.06, 21.87], [3.38, 5.56, 24.09], [0.96, 0.27, 23.96], [5.32, 4.14, 23.59], [4.67, 1.9, 23.67], [1.16, 1.31, 45.89], [5.11, 2.1, 46.34], [4.18, 1.44, 44.66], [2.33, 2.14, 44.65], [1.34, 1.44, 43.05], [5.12, 2.11, 43.05], [4.17, 1.44, 41.46], [2.29, 2.11, 41.46], [1.34, 1.44, 39.87], [5.12, 2.11, 39.87], [4.17, 1.44, 38.28], [2.29, 2.11, 38.28], [1.34, 1.44, 36.69], [5.12, 2.11, 36.69], [4.17, 1.44, 35.09], [2.29, 2.11, 35.09], [1.34, 1.44, 33.5], [5.12, 2.11, 33.5], [4.17, 1.44, 31.91], [2.29, 2.11, 31.91], [1.34, 1.44, 30.31], [5.11, 2.11, 30.3], [4.16, 1.45, 28.69], [2.28, 2.12, 28.72], [1.32, 1.48, 27.12], [5.09, 2.08, 27.05], [4.02, 1.37, 25.44], [2.24, 2.14, 25.47], [3.05, 6.66, 45.89], [1.34, 7.45, 46.34], [0.4, 6.79, 44.66], [4.21, 7.49, 44.65], [3.22, 6.78, 43.05], [1.35, 7.46, 43.05], [0.4, 6.79, 41.46], [4.18, 7.46, 41.46], [3.22, 6.79, 39.87], [1.35, 7.46, 39.87], [0.4, 6.79, 38.28], [4.18, 7.46, 38.28], [3.22, 6.79, 36.69], [1.35, 7.46, 36.69], [0.4, 6.79, 35.09], [4.18, 7.46, 35.09], [3.22, 6.79, 33.5], [1.35, 7.46, 33.5], [0.4, 6.79, 31.91], [4.18, 7.46, 31.91], [3.22, 6.79, 30.32], [1.34, 7.46, 30.32], [0.39, 6.79, 28.73], [4.17, 7.47, 28.74], [3.19, 6.76, 27.18], [1.34, 7.5, 27.16], [0.38, 6.83, 25.62], [4.14, 7.29, 25.58], [4.93, 3.98, 45.89], [3.22, 4.78, 46.34], [2.29, 4.12, 44.66], [0.44, 4.81, 44.65], [5.11, 4.11, 43.05], [3.23, 4.79, 43.05], [2.28, 4.11, 41.46], [0.4, 4.79, 41.46], [5.11, 4.11, 39.87], [3.23, 4.79, 39.87], [2.28, 4.11, 38.28], [0.4, 4.79, 38.28], [5.11, 4.11, 36.69], [3.23, 4.79, 36.69], [2.28, 4.11, 35.09], [0.4, 4.79, 35.09], [5.11, 4.11, 33.5], [3.23, 4.79, 33.5], [2.28, 4.11, 31.91], [0.4, 4.79, 31.91], [5.12, 4.11, 30.32], [3.24, 4.79, 30.32], [2.3, 4.1, 28.73], [0.42, 4.78, 28.72], [5.15, 4.11, 27.1], [3.28, 4.78, 27.16], [2.38, 4.25, 25.51], [0.55, 4.89, 25.58]], "largest_force_eV_per_A": 0.083}, "run_times": ["structure search with the learned potential PET-MAD and D3 (120 atoms): 321 s on 16 vCPUs (AMD EPYC).", "r²SCAN+rVV10 potentials and edges of a bulk crystal in our DFT code, 2 runs (2 to 4 atoms): 5 to 6 s each on 16 vCPUs (AMD EPYC, Intel Xeon).", "HSE06 band edges of a bulk crystal in our DFT code, 2 runs (2 to 4 atoms): 7 s each on 16 vCPUs (AMD EPYC, Intel Xeon).", "r²SCAN+rVV10 relaxation of a slab in our DFT code, 3 runs (36 to 120 atoms): 30 to 288 s each on 16 vCPUs (AMD EPYC).", "r²SCAN+rVV10 single point of a slab in our DFT code, 3 runs (36 to 120 atoms): 19 to 78 s each on 16 vCPUs (AMD EPYC)."]}